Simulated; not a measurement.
{"formula": "Ba3Pd20O40", "space_group": "Cm", "property": "magnetic ground state among collinear orders", "method": {"name": "r²SCAN", "program": "dft", "known_error": "On oxides and halides that come out as metals without a U in our tests, it told rightly whether a magnet has a net moment or is an antiferromagnet in 25 of 44, and gave moments to 32 of 38 that have no magnetic order. Its competing phases and elements may have used any of our builds. Put on one zero, their energies agreed within 0.13 meV per atom in nine of ten, but about one magnetic run in fifty ended in another state."}, "notes": ["The moments are spins alone, and a site's is that within a sphere whose radius is about 0.4 of its atom's shortest bond.", "A label such as Pd1 counts that element's sites, in the structure's order.", "The polarisation is averaged over about 0.1 eV.", "Without a U, r²SCAN can turn an insulating oxide or halide with moments into a metal.", "r²SCAN can give a metal moments that are too large, or that the real one lacks, and can choose the wrong order."], "caution": "Some of these results are doubtful; see the notes after them.", "values": {"magnetic_order": "ferromagnetic", "kind_of_order_is_decided_in_this_method": true, "net_moment_μB_per_formula_unit": 6.0, "magnetisation_T": 0.089, "site_moments_μB": {"Pd1": 0.17, "Pd2": 0.06, "Pd3": 0.08, "Pd4": 0.13, "Pd5": 0.32, "Pd6": 0.16, "Pd7": 0.19, "Pd8": 0.22, "Pd9": 0.19, "Pd10": 0.15, "Pd11": 0.16, "Pd12": 0.26, "O2": 0.05, "O3": 0.1, "O6": 0.11, "O7": 0.06, "O13": 0.1, "O14": 0.09, "O15": 0.09, "O16": 0.08, "O17": 0.08, "O18": 0.06, "O19": 0.07, "O20": 0.08}, "spin_polarisation_at_fermi_level_percent": 89, "whole_band_gap_of_the_insulating_spin_eV": 0.87, "list_of_orders": [{"order": "parallel spins", "energy_meV_per_magnetic_atom": 0}, {"order": "spins opposed in all of the Pd12–Pd7 pairs at 3.51 Å (0.2 μB on only 53% of the Pd)", "energy_meV_per_magnetic_atom": 8.7}, {"order": "parallel spins (0.2 μB on only 41% of the Pd)", "energy_meV_per_magnetic_atom": 11.8}]}, "structure": {"cell": {"a": 13.935, "b": 15.522, "c": 9.664, "beta": 131.65}, "sites": [["Ba", "2a", 0.0069, 0, 0.0069], ["Ba", "4b", 0.0039, 0.3676, 0.003], ["Pd", "2a", 0.1512, 0, 0.4783], ["Pd", "2a", 0.3453, 0, 0.1893], ["Pd", "2a", 0.667, 0, 0.824], ["Pd", "2a", 0.8628, 0, 0.5332], ["Pd", "4b", 0.1473, 0.2002, 0.4694], ["Pd", "4b", 0.1502, 0.4011, 0.4759], ["Pd", "4b", 0.1686, 0.1, 0.825], ["Pd", "4b", 0.1693, 0.3002, 0.8222], ["Pd", "4b", 0.3432, 0.2, 0.1904], ["Pd", "4b", 0.3441, 0.4001, 0.1888], ["Pd", "4b", 0.3623, 0.0995, 0.5346], ["Pd", "4b", 0.3659, 0.3011, 0.5403], ["O", "2a", 0.0514, 0, 0.7512], ["O", "2a", 0.3011, 0, 0.9418], ["O", "2a", 0.3471, 0, 0.663], ["O", "2a", 0.3816, 0, 0.4253], ["O", "2a", 0.6331, 0, 0.5892], ["O", "2a", 0.6659, 0, 0.3461], ["O", "2a", 0.7115, 0, 0.0728], ["O", "2a", 0.9618, 0, 0.2625], ["O", "4b", 0.0507, 0.3991, 0.7514], ["O", "4b", 0.053, 0.2004, 0.7516], ["O", "4b", 0.1385, 0.3004, 0.5908], ["O", "4b", 0.1487, 0.1007, 0.602], ["O", "4b", 0.1682, 0.0966, 0.3514], ["O", "4b", 0.1696, 0.3042, 0.3547], ["O", "4b", 0.2167, 0.0972, 0.0799], ["O", "4b", 0.2173, 0.301, 0.0786], ["O", "4b", 0.2957, 0.1994, 0.9363], ["O", "4b", 0.296, 0.4028, 0.9362], ["O", "4b", 0.3434, 0.1989, 0.6529], ["O", "4b", 0.3441, 0.4045, 0.6576], ["O", "4b", 0.3787, 0.2001, 0.4243], ["O", "4b", 0.3841, 0.4001, 0.4275], ["O", "4b", 0.4597, 0.2997, 0.261], ["O", "4b", 0.4615, 0.1008, 0.2604]], "relaxed_in": "r²SCAN", "starting_structure": "a guess, made by putting other elements into another crystal's structure, and relaxing or resizing it with learned potentials"}, "ground_state": {"method": "r²SCAN", "program": "dft", "energy_above_hull_meV_per_atom": 1}, "notes_on_the_results": {"notes": ["By their coarse meshes of k-points, the list's energies can be several meV off.", "This is the lowest state found from 14 collinear starts. The list's distances and energies, per magnetic atom, are from rougher runs with fewer k-points, on the structure relaxed from parallel spins. With the two compared states relaxed and with the full k-points, the best other state (spins opposed in all of the Pd12–Pd7 pairs at 3.51 Å and all of Pd11–Pd8 at 3.56 Å) lies 8.0 meV per magnetic atom higher. The list leaves out the state without moments, which lies at +20. The atoms that count as magnetic here are 65% of the Pd.", "The ground state's Fermi level lies about 0.4 eV above a gap of about 0.5 eV, with 6 electrons between them for every 63 atoms. It is a half-metal, with its gap in the minority spin. The polarisation's average reaches an edge of that gap, so the polarisation isn't a half-metal's 100% in the other spin, and the crystal may only be near one."]}}